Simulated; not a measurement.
{"title": "Electromigration barriers: the Ca interstitial in Al2Ca", "crystal": {"formula": "Al2Ca", "structure": "C15", "space group": "Fd-3m (227)", "r²SCAN conventional cell's edges in Å, and its angles": [7.983, 7.983, 7.983, 90.0, 90.0, 90.0]}, "method": "Plane-wave PAW DFT in our DFT code, in a periodic cell of 96 sites, at the perfect crystal's lattice at 0 K, with no spin–orbit coupling or zero-point energy. The learned potential PET-MAD proposed the starting structures, and gives none of the values. Structures and vibrations are r²SCAN's, without spin, with 0.25 eV of Gaussian smearing and k-points about 0.23 Å⁻¹ apart. Energies are single points on an interpolated mesh that is three times as fine, extrapolated from 0.15 eV of smearing to none, each with a search for lower electronic and magnetic states at 0.39 Å⁻¹. PBEsol and RPBE take those structures, scaled to their own volumes of the crystal. The smooth cutoff's middle is 360 eV in r²SCAN and 360 eV in the others. Each energy is corrected to zero pressure, by r²SCAN's stress and bulk modulus. The vibrations of form 2, the saddle of hop 1 and the saddle of hop 2 were run separately, in 8 minutes on an H100, and aren't among its listed runs.", "lab_check": "This method missed its lab check. The main method differed from the measured values of 12 energies of vacancies' formation and migration by 12% on average; 5 elements' activation energies of self-diffusion by 3% on average; 5 elements' diffusion coefficients at high temperatures by a factor of 6.9 on average (all too low); 7 tracers' activation energies in compounds by 27% on average (5 too high); and 4 tracers' diffusion coefficients in compounds by a factor of 110 on average (all too low). Those are in Al, Co, Cu, Mo, MoSi2, Ni2Si, Ni3Al, NiAl, TiAl and W, and we found no firm value for Ru, Rh or Ir. Only the compounds' tracers were outside our limits. Compounds were taken as exactly stoichiometric, though a slight excess of one element can move their energies by more than these misses.", "our_tests": "In r²SCAN, in five or six crystals of high symmetry, cells of over twice the size moved 24 single defects' formation energies by 2% on average (0.13 eV at most), and 10 vacancies' barriers by 2% (0.08 eV). One of those cells' 9 searches for an interstitial missed its lowest form, by 0.2 eV. Denser k-points moved such energies by under 1% on average, and prefactors by up to threefold. A second search, on another potential, repeated 20 of 20 defects' barriers, and VASP's single points differed on 13 by under 1% on average (0.04 eV at most). A search can still miss a lower form or route. ", "about": "As this defect travels it carries 1 Ca atom with it. A migration barrier is the highest saddle of the lowest route found on which the defect advances without end, over the lowest form that has the same atoms, which needn't lie on that route. How much it carries depends on its number too, so the activation energy adds its formation energy, with atoms taken from or given to the bulk. That is an effective energy at 300 °C, with the chemical potentials that the bulk's single defects set at the exact composition. Rates are from classical harmonic transition-state theory, with the forms in equilibrium with each other, and are poor for barriers under about 0.15 eV. All methods use r²SCAN's vibrations of all the free atoms, in which any mode under 1.0 THz counts as that, but for a saddle's unstable one. Diffusion is that of a walk on the listed hops. A hop with no prefactor of its own takes that of r²SCAN's limiting one, and a form with no vibrations of its own takes the entropy of r²SCAN's lowest. The walk's count of parallel paths can be threefold off. The temperatures stand for a working chip, an accelerated test and the hottest step in making its wiring, at zero pressure. The current's force isn't calculated here. Lengths are in Å, volumes in Å³, charges in e and moments in μB. Bader charges are rough, and are left out where the program found their basins unstable. In r²SCAN the Ca interstitial rests at 0 K as Ca on Al's site and Al interstitial, which is 0.82 eV lower, and its barrier counts from there.", "search": {"about": "The potential tried the extra atom's hops, alone and in exchange with a neighbour. The defect could have at most two further misplaced atoms or empty sites, within about 5 Å. It sought no saddle over 7 eV. r²SCAN screened the likely hops by single points, and refined the lowest routes by climbing-image elastic bands.", "on the potential": {"forms": 9, "elastic bands": 411}, "in r²SCAN": {"single points": 26, "relaxations": 6, "elastic bands": 6}}, "effective formation energy of its lowest form, eV": {"r²SCAN": 4.36, "PBEsol": 3.94, "RPBE": 3.84, "spread": "0.52 eV, or 13% of their mean size"}, "binding energy of form 1 against its parts far apart (Ca on Al's site and Al interstitial), in eV, positive if bound": {"r²SCAN": 0.66, "PBEsol": 0.68, "RPBE": 0.61}, "supercell": [[7.9829, 7.9829, 7.9829], [-7.9829, 7.9829, 7.9829], [-7.9829, -7.9829, 7.9829]], "perfect crystal, in r²SCAN": {"Al": {"mean Bader charge": -0.64, "mean Bader volume": 24.5}, "Ca": {"mean Bader charge": 1.27, "mean Bader volume": 14.6}}, "forms, with energies over each method's lowest": [{"form": 1, "energy, eV": {"r²SCAN": 0.0, "PBEsol": 0.0, "RPBE": 0.0}, "in r²SCAN": {"parts": [{"part": "Ca on Al's site", "neighbours": {"Al": "2 at 2.98, 2 at 3.02, 1 at 3.03, 1 at 3.04, 1 at 3.12", "Ca": "2 at 3.27, 2 at 3.48, 2 at 3.54"}}, {"part": "Al interstitial", "neighbours": {"Al": "1 at 2.47, 2 at 2.49", "Ca": "1 at 2.63"}}], "the parts' distances from each other, from an antisite's lattice site": [3.3], "other atoms far off any site, with that distance": [["Ca", 1.03]], "structure": {"elements, in order": "Al64Ca33", "positions": [[1.0053, 3.0778, 3.1054], [-4.9052, 8.9879, 11.0881], [-5.1185, -5.1133, 7.0018], [-2.9872, 1.0076, 4.9876], [-3.0, 3.0002, 6.9865], [-0.9948, 1.0169, 6.9776], [-1.0182, 3.0096, 5.0071], [0.9915, 5.0025, 5.0054], [0.9938, 6.9982, 7.0026], [2.9814, 4.9895, 7.02], [-5.0223, -0.9835, 12.9878], [-2.9327, -2.9324, 9.0378], [-3.0355, -0.9782, 10.9784], [-8.9613, 4.9477, 18.9612], [-0.9774, -0.9773, 8.9509], [0.9843, 0.9842, 8.9717], [0.9468, 3.0506, 10.8459], [-4.9321, 8.9295, 18.8284], [2.9949, 2.9949, 8.9827], [4.9864, 4.9863, 9.0107], [-3.0042, -1.0097, 3.0245], [-8.9927, 4.9787, 11.0075], [-1.0692, -1.0694, 0.9896], [-6.9942, 1.0093, 8.9887], [-6.9924, 2.9905, 10.9823], [-5.0171, 1.0132, 10.9752], [-4.9857, 2.9986, 8.9726], [-2.9974, 5.0131, 8.9682], [-2.9761, 6.9748, 10.9734], [-1.0185, 5.0026, 10.9413], [-0.9975, 6.9957, 8.9761], [1.0091, 8.9716, 8.9886], [1.0132, 10.9488, 10.9752], [2.9904, 8.9734, 10.9823], [-4.9847, 2.9973, 16.9554], [-3.031, 0.9802, 12.9481], [-3.014, 3.0264, 14.9602], [-1.1839, 0.9378, 14.8812], [-1.1107, 3.0432, 12.9058], [1.0235, 4.8879, 12.988], [-6.9907, -0.976, 6.9759], [-4.8578, -2.6415, 7.0748], [-4.9898, -0.9825, 4.978], [-11.0764, 1.0222, 12.9863], [-10.6275, 3.1239, 15.0574], [-8.9593, 0.9924, 14.9587], [-8.9658, 2.993, 12.9613], [-6.9755, 4.9957, 12.9704], [-6.9661, 6.988, 14.9606], [-4.983, 4.9828, 14.9693], [-4.9733, 6.9647, 12.9901], [-2.9805, 8.9744, 12.9882], [-2.9934, 10.9644, 15.0029], [-0.9845, 8.9767, 14.9855], [-0.9835, 10.9436, 12.9879], [0.9804, 12.935, 12.9481], [-7.0449, 6.799, 6.8986], [-4.9564, 4.969, 6.9773], [-12.9222, -1.1112, 12.9056], [-2.9701, 4.9855, 16.9511], [-10.9631, -1.0187, 10.9411], [-8.991, -2.9763, 10.9733], [-8.9701, -0.9974, 8.9761], [3.1776, 3.1768, 1.4514], [4.0536, 4.0537, 4.138], [5.9532, 5.9531, 5.9838], [-0.012, 4.0108, 7.9602], [2.0006, 5.9765, 9.9931], [3.9596, 7.9777, 7.9989], [-2.0615, 2.0225, 2.0081], [-0.177, -0.1768, 11.8116], [-6.5428, -6.544, 5.3202], [-4.046, -4.0464, 4.109], [-1.9458, -1.9459, 5.9855], [-0.0064, -0.0064, 4.036], [1.9965, 1.9964, 6.0138], [-4.016, 4.0043, 11.963], [-1.9828, 5.9775, 13.9634], [0.009, 7.962, 11.9749], [-5.9871, 1.9806, 5.9861], [-3.9786, 3.967, 3.98], [-2.0054, 6.0, 5.9806], [-7.9345, -3.94, 7.9028], [-5.9947, -1.9525, 10.0104], [-3.9624, 0.0833, 8.011], [-2.0016, 2.0146, 9.9685], [-7.9009, 4.0202, 15.9936], [-5.9685, 5.9813, 17.9513], [-3.972, 7.9707, 15.9429], [-9.9892, 2.0006, 9.9928], [-7.988, 3.9596, 7.9989], [-5.9603, 5.9218, 9.9909], [-3.9407, 8.0331, 7.9019], [-1.9521, 9.9711, 10.0107], [-8.0037, 0.0088, 11.9748], [-6.0028, 1.9959, 13.9691], [1.0785, 1.0788, 0.8487]]}}}, {"form": 2, "energy, eV": {"r²SCAN": 0.07, "PBEsol": 0.2, "RPBE": 0.03}, "in r²SCAN": {"parts": ["Ca on Al's site", {"part": "Al interstitial", "neighbours": {"Al": "3 at 2.44", "Ca": "1 at 2.72"}}], "the parts' distances from each other, from an antisite's lattice site": [3.13], "other atoms far off any site, with that distance": [["Ca", 0.66], ["Al", 0.62], ["Al", 0.62], ["Al", 0.61]], "its vibrations' entropy over form 1's, with thermal expansion, in k": 1.9, "its share of these defects at 300 °C": 0.33}}, {"form": 3, "energy, eV": {"r²SCAN": 0.82, "PBEsol": 0.72, "RPBE": 1.04}, "in r²SCAN": {"parts": [{"part": "Ca interstitial", "neighbours": {"Ca": "1 at 2.48, 1 at 2.68", "Al": "2 at 2.72, 2 at 3.02"}}], "other atoms far off any site, with that distance": [["Ca", 0.89]]}}], "hops, with energies likewise": [{"hop": 1, "from form": 3, "to form": 3, "moves": ["Ca goes 1.29 Å along about ⟨01-1⟩"], "saddle, eV": {"r²SCAN": 0.83, "PBEsol": 0.74, "RPBE": 1.04}, "r²SCAN Vineyard prefactor from form 1, THz": 25.0}, {"hop": 2, "from form": 3, "to form": 3, "moves": ["Ca goes 0.9 Å along about ⟨221⟩", "Ca goes 0.9 Å along about ⟨2-21⟩"], "saddle, eV": {"r²SCAN": 0.83, "PBEsol": 0.74, "RPBE": 1.04}, "r²SCAN Vineyard prefactor from form 1, THz": 25.0}, {"hop": 3, "from form": 3, "to form": 3, "moves": ["Ca goes 1.09 Å along about ⟨001⟩"], "saddle, eV": {"r²SCAN": 0.87, "PBEsol": 0.77, "RPBE": 1.09}, "r²SCAN Vineyard prefactor from form 1, THz": 15.0}], "directions": {"in any direction": {"the hops in one period of r²SCAN's route, each in some orientation and sense": [3, 1, 3, 2], "limiting hop": {"r²SCAN": 3, "PBEsol": 3, "RPBE": 3}, "migration barrier, eV": {"r²SCAN": 0.87, "PBEsol": 0.77, "RPBE": 1.09, "spread": "0.33 eV, or 36% of their mean size"}, "form 1 isn't on this route, whose barrier from its own lowest form is, in eV": {"r²SCAN": 0.05, "PBEsol": 0.05, "RPBE": 0.06}, "activation energy, with its formation, eV": {"r²SCAN": 5.23, "PBEsol": 4.7, "RPBE": 4.93, "spread": "0.53 eV, or 11% of their mean size"}, "r²SCAN migration volume": -16.3, "rates": {"r²SCAN unstable mode, i THz": 1.0, "r²SCAN Vineyard prefactor from form 1, in the fixed cell, THz": 15.0, "prefactor with thermal expansion, as used, THz": 0.4, "log10 of the passages over one such saddle each way, per second, over the number of defects in the lowest form": {"100 °C": {"r²SCAN": -0.1, "PBEsol": 1.2, "RPBE": -3.2, "spread": 4.4}, "300 °C": {"r²SCAN": 4.0, "PBEsol": 4.9, "RPBE": 2.0, "spread": 2.9}, "400 °C": {"r²SCAN": 5.1, "PBEsol": 5.9, "RPBE": 3.4, "spread": 2.5}}}, "log10 of the defect's own diffusion coefficient at 300 °C, in cm²/s": {"r²SCAN": -11.7, "PBEsol": -10.7, "RPBE": -13.9}, "limiting saddle, in r²SCAN": {"moving atoms": [{"element": "Ca", "off the straight line": 0.15, "neighbours": {"Ca": "2 at 2.52", "Al": "1 at 2.74, 2 at 2.86, 2 at 3.12"}, "Bader charge": 0.98, "Bader volume": 13.6}], "structure": {"elements, in order": "Al64Ca33", "positions": [[0.963, 0.9552, 0.9554], [0.6542, 2.6499, 2.9935], [-4.9852, 9.122, 11.0072], [-4.9693, -5.1721, 8.7805], [-3.0156, 0.9746, 4.9946], [-3.002, 2.9928, 6.9979], [-0.996, 0.9812, 7.0011], [-1.0405, 2.9587, 5.0318], [0.815, 5.0095, 5.1897], [0.9802, 6.9935, 7.0116], [3.0087, 4.9613, 6.9652], [-5.0127, -1.0187, 12.9621], [-3.0143, -3.0171, 8.9911], [-3.0465, -1.0508, 10.9766], [-8.8867, 4.998, 18.9517], [-0.996, -1.0174, 8.9899], [0.9912, 0.9845, 8.9853], [0.9945, 2.9903, 10.9765], [-4.9883, 8.969, 18.9508], [2.9823, 2.9869, 8.9928], [4.9868, 4.9855, 8.9993], [-3.0088, -1.0131, 2.9936], [-8.9985, 4.9838, 10.9885], [-1.0211, -1.0198, 0.9927], [-7.0525, 1.205, 8.9243], [-6.9887, 3.0353, 10.99], [-4.9807, 1.0918, 10.9842], [-4.9812, 3.0381, 8.9791], [-2.994, 5.0045, 8.994], [-3.0027, 7.0031, 10.9833], [-1.0097, 4.9904, 10.9852], [-1.0081, 6.9933, 8.9965], [0.9944, 8.9738, 8.9761], [1.0396, 10.9729, 10.9631], [2.9881, 8.9631, 10.9646], [-4.9844, 2.9951, 16.9539], [-3.0131, 0.9997, 12.9632], [-2.999, 2.9917, 14.9577], [-1.0145, 0.9998, 14.952], [-1.0113, 2.9869, 12.9678], [0.9911, 4.978, 12.9603], [-7.0323, -0.9562, 6.8628], [-5.0173, -2.9786, 7.0049], [-4.9932, -1.0005, 4.9708], [-10.9683, 0.9876, 12.9566], [-10.9681, 2.976, 14.9415], [-8.9834, 0.9953, 14.968], [-8.9878, 2.9901, 12.977], [-6.9836, 4.9943, 12.9821], [-6.987, 6.9797, 14.9784], [-4.9839, 4.9948, 14.968], [-4.9947, 7.0026, 12.9735], [-2.9587, 8.9396, 13.0085], [-2.9519, 10.9293, 15.0903], [-0.993, 8.9856, 14.968], [-0.7906, 10.9091, 13.0289], [1.0425, 12.9804, 12.974], [-6.9859, 6.9768, 6.9723], [-4.9785, 5.0001, 6.9851], [-12.9571, -0.9982, 12.9591], [-2.9761, 4.984, 16.9625], [-10.9586, -1.0069, 10.9698], [-8.8397, -2.9894, 10.9459], [-9.022, -0.9629, 8.9445], [6.0325, 6.0432, 6.0309], [-0.0287, 3.9733, 8.0349], [1.9919, 5.9748, 9.9701], [3.9711, 7.9684, 7.9632], [-2.0866, 1.9433, 1.9604], [-0.011, -0.0098, 11.9647], [-6.0054, -6.0159, 5.9352], [-4.0039, -3.9954, 4.0001], [-2.0103, -2.0162, 6.007], [-0.0525, -0.0908, 4.0268], [1.9925, 2.0224, 5.9634], [-3.9958, 4.0194, 11.9773], [-1.9977, 5.9783, 13.972], [-0.0012, 7.9796, 11.9509], [-5.9435, 1.9965, 5.9855], [-3.948, 3.9936, 3.9799], [-2.0307, 5.993, 6.0096], [-7.9564, -3.9947, 8.0067], [-6.095, -1.3955, 9.6085], [-3.9355, 0.0452, 7.9393], [-2.0056, 1.9847, 9.9885], [-7.9762, 3.9857, 15.9644], [-5.9593, 5.9828, 17.9587], [-4.0004, 7.981, 15.9641], [-9.982, 1.9945, 10.0022], [-7.9821, 4.0351, 7.9847], [-5.9851, 6.0307, 9.9903], [-3.9857, 7.9481, 7.9605], [-2.0029, 9.9874, 9.9726], [-7.9742, -0.0072, 11.9805], [-5.993, 2.0024, 13.9716], [2.5939, 4.5896, 2.9938], [4.5921, 3.8839, 4.3617]]}}}}, "for reference, copper's vacancy, calculated alike": {"migration barrier, eV": {"r²SCAN": 0.81, "PBEsol": 0.82, "RPBE": 0.69}, "activation energy, with its formation, eV": {"r²SCAN": 1.96, "PBEsol": 2.07, "RPBE": 1.68}}, "doubts": ["Some of these results are doubtful; see the notes after them."], "notes_on_the_results": {"doubts": ["The potential's search left paths untried or unsettled that might be lower."]}, "run_times": ["r²SCAN relaxation of the crystal, and its stresses in each functional, in our DFT code (6 atoms): 47 s on 16 vCPUs (AMD EPYC).", "r²SCAN relaxation in our DFT code (96 atoms): 10 s on 16 vCPUs (AMD EPYC).", "r²SCAN single point, with a search for lower electronic states, in our DFT code, 7 runs (96 to 97 atoms): 11 to 18 s each on one H200.", "PBEsol single point, with a search for lower electronic states, in our DFT code, 7 runs (96 to 97 atoms): 9 to 20 s each on one H200.", "RPBE single point, with a search for lower electronic states, in our DFT code, 7 runs (96 to 97 atoms): 10 s each on one H200.", "r²SCAN vibrations in our DFT code, 4 runs (96 to 97 atoms): 8 to 176 s each on one H200.", "search for forms and paths on a learned potential (97 atoms): 5,660 s on 16 vCPUs (AMD EPYC).", "r²SCAN single points on proposed structures in our DFT code, 5 runs (97 atoms): 8 to 10 s each on one H200.", "r²SCAN relaxation in our DFT code, 6 runs (97 atoms): 7 to 10 s each on one H200.", "r²SCAN climbing-image elastic band in our DFT code, 6 runs (97 atoms): 13 to 28 s each on one H200."]}